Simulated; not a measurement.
{"material": "P6₃mc BeO(10-10) on I-42d AgInS₂(110)", "family": "junctions of semiconductors and insulators", "design": {"substrate": "AgInS2", "film": "BeO", "fit": 1}, "method": "One abrupt interface between two stoichiometric slabs in vacuum, at 0 K, with the film strained to the substrate. Indices are on the axes of each space group's standard setting. Each crystal was relaxed beforehand in r²SCAN+rVV10 in VASP. The learned potential PET-MAD ranked its faces and endings, and with D3 chose the arrangement, and but for magnetic metals and some other magnets set the film's thinning and inner displacements and each slab's far face, which DFT holds as they are. r²SCAN+rVV10 in our DFT code (PAW, 480 eV, dipole correction) relaxed up to 6 Å on each side of the interface, and the same atoms of each slab alone, for up to three pairs of endings. The values are those of the pair with the highest work of separation less the cost of its two cuts, which is the potential's less what the bare slabs gain in DFT. Band edges are those of the unstrained bulk crystals in HSE06, plus any spin–orbit shift from r²SCAN in VASP, lined up by the atoms' potentials in each slab's middle, and followed to the interface along any field there.", "check_against_measurements": {"summary": "The valence offsets were compared with published measurements on 103 pairs, whatever face was measured, and the conduction offsets on 40, many of them derived from measured gaps. They were 0.91 and 0.93 eV off (root mean square). Half of the valence offsets were within 0.38 eV, but 19 missed by over 1 eV, and the worst by 3.9 eV. Sorted afterwards, those with a face that is said to be made neutral by a partly filled plane, or with a warning of a field, did no better than predicting no change, and those with a gap of over 6 eV were about 1.2 eV off. The work and the dipole are unchecked. About a fifth of the library was added after this comparison: most of its magnets, ordered alloys and semimetals, every crystal of over 24 atoms, and those with Pr, Nd or a noble gas.", "properties": {"valence offset": {"bar": "missed, with a mean error in a change of 0.92 eV, against a bar of 0.35 and 1.76 for predicting no change", "least_change_taken_as_resolved": "0.95 eV"}, "conduction offset": {"bar": "missed, with a mean error in a change of 0.70 eV, against a bar of 0.35 and 1.42 for predicting no change", "least_change_taken_as_resolved": "0.95 eV"}}}, "known_limit": "Our DFT code often warns that a k-mesh, which is shifted off Γ, lacks the crystal's symmetry. For 107 bulk crystals with that warning, the HSE06 gaps were within 0.1 eV of VASP's. Its effect on the slabs is untested.", "warnings": ["Nothing tests how far the two crystals would react in time, or whether this interface could be grown. Other faces, endings or oxygen contents can give very different values."], "substrate": {"formula": "AgInS2", "space_group": "I-42d", "lattice_lengths_A": [5.877, 5.877, 11.228], "face": "(110)", "cells_in_the_ending": 1, "outer_planes_before_relaxing": "AgInS₂, AgInS₂ at 2.1 Å", "on_the_relaxed_bare_face": "each element's outermost atom lies at a depth of 0.0 Å for S, 1.0 Å for In and 1.0 Å for Ag", "hse06_gap_eV": 1.45, "r2scan_rvv10_gap_without_spin_orbit_coupling_eV": 0.78, "spin_orbit_coupling_included": true, "bare_ionisation_energy_eV": 6.36, "bare_electron_affinity_eV": 4.9}, "film": {"formula": "BeO", "space_group": "P6_3mc", "lattice_lengths_A": [2.689, 2.689, 4.366], "face": "(10-10)", "cells_in_the_ending": 1, "outer_planes_before_relaxing": "BeO, BeO at 0.8 Å, BeO at 2.3 Å", "on_the_relaxed_bare_face": "each element's outermost atom lies at a depth of 0.0 Å for O and 0.2 Å for Be", "note": "The lattice lengths are the unstrained crystal's, and the bare levels the strained film's.", "hse06_gap_eV": 9.59, "r2scan_rvv10_gap_without_spin_orbit_coupling_eV": 8.51, "spin_orbit_coupling_included": false, "bare_ionisation_energy_eV": 8.45, "bare_electron_affinity_eV": -1.14}, "fit": "4 cells of BeO(10-10) on 1 of AgInS₂(110), with [2-423] along [1-11], in 46.7 Å² and 156 atoms; the film is strained by +4.4% and −4.8% in the plane and −0.1% along its normal", "values": {"valence_offset_eV": -2.9, "conduction_offset_eV": 5.24, "work_of_separation_J_per_m2": 0.78, "shortest_distance_across_A": 2.16, "interface_dipole_eV": -0.8, "alignment": "straddling (type I), with the lower conduction edge in AgInS₂ and the higher valence edge in AgInS₂"}, "standard_errors": {}, "definitions": {"valence_offset_eV": "The film's valence edge less the substrate's.", "conduction_offset_eV": "The film's conduction edge less the substrate's.", "work_of_separation_J_per_m2": "The energy to part the interface into two relaxed slabs, with the film still strained.", "shortest_distance_across_A": "The shortest distance between an atom of the substrate and one of the film.", "interface_dipole_eV": "How far joining raises the film's levels against the substrate's, from where a common vacuum level puts them."}, "search": ["the learned potential PET-MAD, with D3's dispersion, relaxed 32 placings, and has a work of separation of 0.85 J/m² for this one", "AgInS₂ ends, before relaxing and in one cell of its face, in AgInS₂, AgInS₂ at 2.1 Å", "BeO ends, before relaxing and in one cell of its face, in BeO, BeO at 0.8 Å, BeO at 2.3 Å"], "other_endings": [], "bonding": "shortest distance across 2.16 Å (Be–S, the film's atom first); contacts within 1.17 times their covalent radii and 0.7 Å of both atoms' shortest: Be–S 4.3 per nm² at 2.16–2.30 Å, O–In 2.1 per nm² at 2.25 Å", "structure": {"cell_A": [[6.985, 0.0, 0.0], [-2.04, 6.68, 0.0], [0.0, 0.0, 51.2]], "symbols": "S Ag In S S Ag In S S Ag In S S Ag In S S Ag In S S Ag In S S Ag In S S Ag In S S Ag In S S Ag In S S Ag In S Be O Be O Be O Be O Be O Be O Be O Be O Be O Be O Be O Be O Be O Be O Be O Be O Be O Be O Be O Be O Be O Be O Be O Be O Be O Be O Be O Be O Be O Be O Be O Be O Be O Be O Be O Be O Be O Be O Be O Be O Be O Be O Be O Be O Be O Be O Be O Be O Be O Be O Be O Be O Be O Be O Be O Be O", "substrate_atoms": 44, "positions_from_the_learned_potential_A": [[2.33, 0.76, 6.63], [2.69, 2.94, 7.68], [-1.61, 6.46, 7.64], [4.9, 4.12, 7.15], [5.76, 0.76, 9.16], [3.2, 0.15, 8.91], [5.97, 3.22, 9.16], [1.25, 4.23, 9.27], [4.82, 4.1, 11.19], [-2.02, 6.64, 11.26], [2.47, 3.36, 11.24], [2.4, 0.87, 11.26], [1.37, 4.21, 13.28], [5.96, 3.34, 13.32], [3.49, 0.0, 13.32], [5.83, 0.8, 13.36], [2.34, 0.8, 15.35], [2.47, 3.34, 15.4], [6.98, 0.0, 15.4], [4.86, 4.21, 15.44], [5.88, 0.87, 17.43], [3.49, 0.0, 17.47], [5.96, 3.34, 17.47], [1.32, 4.14, 17.52], [4.81, 4.14, 19.51], [6.98, 0.0, 19.55], [2.47, 3.34, 19.55], [2.39, 0.87, 19.59], [1.37, 4.21, 21.59], [5.96, 3.34, 21.63], [3.49, 0.0, 21.63], [5.83, 0.8, 21.67], [2.32, 0.87, 23.62], [2.5, 3.44, 23.75], [0.01, 0.03, 23.71], [4.92, 4.24, 23.77], [5.73, 0.9, 25.64], [1.34, 6.57, 25.68], [-0.95, 3.34, 25.8], [1.39, 4.07, 25.95], [4.84, 4.18, 27.8], [0.01, 0.03, 27.57], [2.63, 3.08, 27.89], [2.4, 0.7, 27.84], [2.61, 2.61, 44.35], [1.73, 1.42, 44.57], [2.57, 0.21, 43.94], [-0.43, 5.59, 43.87], [3.8, 1.86, 42.25], [2.85, 0.58, 42.27], [1.44, 1.04, 41.54], [-1.56, 6.42, 41.54], [2.67, 2.7, 39.98], [1.72, 1.41, 39.96], [2.56, 0.19, 39.2], [-0.43, 5.58, 39.22], [3.8, 1.86, 37.65], [2.85, 0.57, 37.63], [1.44, 1.03, 36.88], [-1.56, 6.42, 36.89], [2.67, 2.7, 35.33], [1.72, 1.41, 35.31], [2.56, 0.19, 34.55], [-0.43, 5.58, 34.57], [3.81, 1.86, 33.0], [2.85, 0.57, 32.98], [1.64, 6.04, 32.25], [0.72, 4.73, 32.23], [2.72, 2.67, 30.72], [1.71, 1.43, 30.69], [2.49, 0.15, 29.91], [-0.44, 5.58, 30.03], [4.86, 0.94, 44.35], [1.94, 6.43, 44.57], [2.79, 5.22, 43.94], [1.83, 3.92, 43.87], [6.05, 0.19, 42.25], [3.06, 5.59, 42.27], [1.66, 6.05, 41.54], [0.7, 4.75, 41.54], [4.93, 1.03, 39.98], [1.93, 6.42, 39.96], [2.78, 5.2, 39.2], [1.83, 3.91, 39.22], [6.06, 0.19, 37.65], [3.06, 5.58, 37.63], [1.65, 6.04, 36.88], [0.7, 4.75, 36.89], [4.93, 1.03, 35.33], [1.93, 6.42, 35.31], [2.78, 5.2, 34.55], [1.83, 3.91, 34.57], [6.06, 0.2, 33.0], [3.06, 5.59, 32.98], [3.92, 4.37, 32.28], [2.95, 3.09, 32.27], [4.92, 1.04, 30.6], [1.93, 6.42, 30.63], [2.75, 5.16, 30.2], [1.9, 3.91, 29.82], [0.35, 4.28, 44.35], [-0.53, 3.09, 44.57], [0.32, 1.88, 43.94], [6.34, 0.58, 43.87], [1.54, 3.53, 42.25], [0.59, 2.25, 42.27], [-0.81, 2.71, 41.54], [5.21, 1.41, 41.54], [0.42, 4.37, 39.98], [-0.54, 3.08, 39.96], [0.31, 1.86, 39.2], [6.34, 0.57, 39.22], [1.54, 3.53, 37.65], [0.59, 2.24, 37.63], [-0.82, 2.7, 36.88], [5.21, 1.41, 36.89], [0.42, 4.37, 35.33], [-0.54, 3.08, 35.31], [0.31, 1.86, 34.55], [6.34, 0.57, 34.57], [1.54, 3.54, 33.01], [0.58, 2.24, 32.98], [1.44, 1.01, 32.28], [-1.56, 6.42, 32.27], [0.39, 4.4, 30.61], [-0.52, 3.08, 30.62], [0.24, 1.76, 30.22], [6.35, 0.57, 29.95], [5.08, 5.95, 44.35], [4.2, 4.76, 44.57], [5.04, 3.55, 43.94], [4.08, 2.25, 43.87], [-0.72, 5.2, 42.25], [5.32, 3.92, 42.27], [3.91, 4.38, 41.54], [2.96, 3.08, 41.54], [-1.84, 6.04, 39.98], [4.19, 4.75, 39.96], [5.04, 3.53, 39.2], [4.08, 2.24, 39.22], [-0.71, 5.2, 37.65], [5.32, 3.91, 37.63], [3.91, 4.37, 36.88], [2.95, 3.08, 36.89], [-1.84, 6.04, 35.33], [4.19, 4.75, 35.31], [5.04, 3.53, 34.55], [4.08, 2.24, 34.57], [-0.7, 5.21, 32.99], [5.33, 3.91, 32.98], [6.15, 2.7, 32.26], [5.21, 1.41, 32.24], [-1.82, 6.04, 30.66], [4.18, 4.76, 30.69], [5.01, 3.51, 29.96], [4.08, 2.28, 30.0]], "relaxed_positions_A": [[2.33, 0.76, 6.63], [2.69, 2.94, 7.68], [-1.61, 6.46, 7.64], [4.9, 4.12, 7.15], [5.76, 0.76, 9.16], [3.2, 0.15, 8.91], [5.97, 3.22, 9.16], [1.25, 4.23, 9.27], [4.82, 4.1, 11.19], [-2.02, 6.64, 11.26], [2.47, 3.36, 11.24], [2.4, 0.87, 11.26], [1.37, 4.21, 13.28], [5.96, 3.34, 13.32], [3.49, 0.0, 13.32], [5.83, 0.8, 13.36], [2.34, 0.8, 15.35], [2.47, 3.34, 15.4], [6.98, 0.0, 15.4], [4.86, 4.21, 15.44], [5.88, 0.87, 17.43], [3.49, 0.0, 17.47], [5.96, 3.34, 17.47], [1.32, 4.14, 17.52], [4.81, 4.14, 19.51], [6.98, 0.0, 19.55], [2.47, 3.34, 19.55], [2.39, 0.87, 19.59], [1.37, 4.21, 21.59], [5.96, 3.34, 21.63], [3.49, 0.0, 21.63], [5.83, 0.8, 21.67], [2.32, 0.87, 23.62], [2.5, 3.44, 23.74], [0.0, 0.03, 23.71], [4.91, 4.24, 23.77], [5.72, 0.9, 25.64], [1.31, 6.57, 25.69], [-0.97, 3.34, 25.79], [1.37, 4.07, 25.93], [4.84, 4.19, 27.8], [0.02, 0.04, 27.55], [2.62, 3.09, 27.85], [2.4, 0.72, 27.85], [2.62, 2.6, 44.37], [1.74, 1.41, 44.59], [2.59, 0.2, 43.97], [-0.41, 5.58, 43.9], [3.81, 1.85, 42.28], [2.86, 0.57, 42.3], [1.46, 1.03, 41.56], [-1.54, 6.41, 41.57], [2.69, 2.69, 40.0], [1.73, 1.4, 39.99], [2.58, 0.18, 39.23], [-0.42, 5.57, 39.25], [3.81, 1.85, 37.68], [2.86, 0.56, 37.66], [1.45, 1.02, 36.9], [-1.54, 6.41, 36.92], [2.69, 2.69, 35.35], [1.73, 1.4, 35.33], [2.58, 0.18, 34.58], [-0.42, 5.57, 34.59], [3.83, 1.85, 33.02], [2.86, 0.56, 33.01], [1.65, 6.03, 32.26], [0.73, 4.72, 32.25], [2.73, 2.66, 30.72], [1.72, 1.42, 30.71], [2.5, 0.14, 29.93], [-0.42, 5.57, 30.05], [4.88, 0.93, 44.37], [1.96, 6.42, 44.59], [2.8, 5.21, 43.97], [1.84, 3.91, 43.9], [6.07, 0.18, 42.28], [3.08, 5.58, 42.3], [1.67, 6.04, 41.56], [0.72, 4.74, 41.57], [4.94, 1.02, 40.0], [1.95, 6.41, 39.99], [2.79, 5.19, 39.23], [1.84, 3.9, 39.25], [6.07, 0.18, 37.68], [3.08, 5.57, 37.66], [1.67, 6.03, 36.9], [0.71, 4.74, 36.92], [4.94, 1.02, 35.35], [1.95, 6.41, 35.33], [2.79, 5.19, 34.58], [1.84, 3.9, 34.59], [6.07, 0.19, 33.02], [3.07, 5.58, 33.01], [3.93, 4.36, 32.29], [2.96, 3.08, 32.29], [4.93, 1.03, 30.61], [1.94, 6.4, 30.65], [2.76, 5.15, 30.2], [1.91, 3.9, 29.83], [0.36, 4.27, 44.37], [-0.52, 3.08, 44.59], [0.33, 1.87, 43.97], [6.36, 0.57, 43.9], [1.55, 3.52, 42.28], [0.61, 2.24, 42.3], [-0.8, 2.7, 41.56], [5.23, 1.4, 41.57], [0.43, 4.36, 40.0], [-0.52, 3.07, 39.99], [0.32, 1.85, 39.23], [6.35, 0.56, 39.25], [1.56, 3.52, 37.68], [0.6, 2.23, 37.66], [-0.81, 2.69, 36.9], [5.22, 1.4, 36.92], [0.43, 4.36, 35.35], [-0.52, 3.07, 35.33], [0.32, 1.85, 34.58], [6.35, 0.56, 34.59], [1.56, 3.53, 33.03], [0.6, 2.23, 33.01], [1.45, 1.0, 32.29], [-1.55, 6.41, 32.29], [0.41, 4.39, 30.61], [-0.51, 3.07, 30.64], [0.26, 1.75, 30.21], [6.36, 0.56, 29.96], [5.09, 5.94, 44.37], [4.21, 4.75, 44.59], [5.06, 3.54, 43.97], [4.1, 2.24, 43.9], [-0.7, 5.19, 42.28], [5.33, 3.91, 42.3], [3.93, 4.37, 41.56], [2.97, 3.07, 41.57], [-1.83, 6.03, 40.0], [4.2, 4.74, 39.99], [5.05, 3.52, 39.23], [4.1, 2.23, 39.25], [-0.7, 5.19, 37.68], [5.33, 3.9, 37.66], [3.92, 4.36, 36.9], [2.97, 3.07, 36.92], [-1.83, 6.03, 35.35], [4.2, 4.74, 35.33], [5.05, 3.52, 34.58], [4.1, 2.23, 34.59], [-0.69, 5.2, 33.01], [5.34, 3.9, 33.0], [6.17, 2.69, 32.27], [5.22, 1.4, 32.27], [-1.81, 6.03, 30.66], [4.19, 4.75, 30.7], [5.02, 3.49, 29.98], [4.1, 2.26, 30.03]], "largest_force_eV_per_A": 0.075}, "run_times": ["structure search with the learned potential PET-MAD and D3 (156 atoms): 605 s on 16 vCPUs (AMD EPYC).", "r²SCAN+rVV10 potentials and edges of a bulk crystal in our DFT code, 2 runs (4 to 8 atoms): 3 to 7 s each on 16 vCPUs (AMD EPYC).", "HSE06 band edges of a bulk crystal in our DFT code, 2 runs (4 to 8 atoms): 4 to 20 s each on 16 vCPUs (AMD EPYC).", "r²SCAN+rVV10 relaxation of a slab in our DFT code, 3 runs (44 to 156 atoms): 81 to 388 s each on 16 vCPUs (AMD EPYC, Intel Xeon).", "r²SCAN+rVV10 single point of a slab in our DFT code, 3 runs (44 to 156 atoms): 25 to 170 s each on 16 vCPUs (AMD EPYC, Intel Xeon)."]}